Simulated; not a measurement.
{"what": "One Ar atom of 15 eV hits amorphous SiO₂ with 1.4 free OH per nm², along the normal, as an ion from a plasma would", "aimed_at": "a point 0.1 Å from the middle of the widest gap between the top atoms", "series": "Other records change one of the energy, the projectile, the angle, the aim and the surface.", "method": "Born–Oppenheimer dynamics on r²SCAN forces from plane-wave PAW DFT in VASP, at a cutoff of 400 eV, with the PAW files O_GW_new, Si_GW, H_GW and Ar_GW, the Γ point, Gaussian smearing of 0.08 eV and no dipole correction. Our script moved the atoms by velocity Verlet, with a varying time step. The slab was relaxed in r²SCAN, to forces of 0.12 eV/Å, and starts at rest, with no thermal or zero-point motion. The Ar arrives as a neutral atom with 15 eV far from the surface, and stands for an ion that has been neutralised on its way in. The atoms at the slab's back are on weak springs, with friction and a mass of at least 16 daltons, so that they take up the shock as a deep solid would. Atoms over 6.8 Å to the side of the first contact have a weaker friction, which takes up what would have spread sideways, unless the projectile has touched them or they're off their sites. Spin-polarised states are tried as atoms come loose. They're also tried every 70 steps while a bond is broken. If a trial's state is lower, and the atom or group that gains the moment is loose, that gets the difference back as motion, having been pulled back by too high a state. Otherwise the difference is lost. Whatever comes clear of the slab is taken out of the cell, and its energy is corrected for the rest of its way by calculating it and the slab apart. The run ends 60 fs after the last atom had 1 eV or was on its way out, or at a limit of time or steps. It goes on for up to 510 fs after the hardest collision while a halogen, or a projectile heavier than He, is driven in and most of the energy is potential, since it may then rebound. If a bond has changed, an atom other than H is over 2 Å from its place, or the slab has gained or lost an atom, it's then relaxed with its back held, which is a sudden quench.", "surface": "The slab was cut from a glass that the learned potential PET-MAD-S 1.6 quenched from the melt, and that r²SCAN+rVV10 relaxed to zero stress. Its lower part is held, and the cut bonds there are capped with H or OH. That potential chose which silanols to condense, and annealed the top, and r²SCAN+rVV10 then chose among several forms. This is one patch of 1.5 nm² of one glass, whose sites differ from each other and from other patches'. It has strained small rings, and hollows about 5 Å deep. Its two silanols are a vicinal pair, with no hydrogen bond. One top Si is strongly flattened, and may be unusually reactive. For this impact it was repeated sideways, to 2 times the area. The cell is Si₅₈O₁₁₆H₁₆, over 290 Å², and 10.0 Å thick. Here only 38 atoms count as its back, and the rest are free.", "known_errors": "This is one trajectory, and no yield or mean. The first collision changes smoothly with the aim and the energy, but what leaves and what damage stays can change wholly with a shift of a few tenths of an Å, as a real surface's vibrations would bring. The surface is undamaged, where one under a plasma is soon disordered. The electrons stay in their ground state, so an ion's neutralisation energy and any heating of the electrons are left out. Along the part of its path that lies no more than 1 Å outside the slab, Lindhard and Scharff's formula puts the projectile's loss to them at 1.2 eV (8% of its energy), which is only a rough guide for so slow an atom, and ignores the slab's gap, which should lessen it. The usual cells' sizes and frictions were tested with the learned potential NEP89 and a ZBL repulsion, on 780 impacts of Ar at 25 to 75 eV on 13 surfaces, against cells of about 800 to 1,500 atoms, which for the amorphous ones were wider but no deeper. The projectile's fate was the same in 97%, and the energy that it kept differed by a mean 0.4% of the impact's. Where either cell lost an atom off its top, both lost as many in about 70%. The counts of broken bonds differed by 28% of their mean. This sort of impact hasn't been checked against measurements.", "doubts": ["Some of these results are doubtful; see the notes after them."], "depths": "Depths count down from the host's top, which is the highest atom of its own elements in the slab at rest, outside any loose molecule, and are negative above that. Bonds are judged by distance.", "first_atoms_near_the_line_of_flight_in_r²SCAN": [{"atom": "O", "depth_Å": 3.37, "off_the_line_by_Å": 0.78, "bonded_to": "2 Si", "its_shortest_bond_Å": 1.63, "Bader_charge_e": -1.62}, {"atom": "Si", "depth_Å": 3.69, "off_the_line_by_Å": 1.48, "bonded_to": "4 O", "its_shortest_bond_Å": 1.63, "Bader_charge_e": 3.24}, {"atom": "O", "depth_Å": 3.6, "off_the_line_by_Å": 1.98, "bonded_to": "2 Si", "its_shortest_bond_Å": 1.64, "Bader_charge_e": -1.62}, {"atom": "O", "depth_Å": 7.25, "off_the_line_by_Å": 0.91, "bonded_to": "2 Si", "its_shortest_bond_Å": 1.58, "Bader_charge_e": -1.62}], "outcome_in_r²SCAN": "The Ar is reflected, and keeps 1.92 eV (12.8% of its energy). Nothing else leaves within 312 fs. No bond is left broken or new.", "the_trajectory_in_r²SCAN": {"fs": 312, "steps": 208, "the_projectile's_greatest_depth_Å": 2.78, "its_closest_approaches_Å": {"H": 2.23, "O": 1.91, "Si": 2.03}, "what_came_clear": [{"what": "Ar", "through": "the top", "clear_after_fs": 252, "kinetic_energy_far_away_eV": 1.92, "degrees_from_the_normal": 16, "turned_by_degrees": 164, "cost_of_the_rest_of_its_way_when_taken_out_eV": 0.01}], "greatest_kinetic_energy_of_one_of_the_slab's_atoms_eV": {"O": {"in_the_trajectory": 4.36, "from_a_head-on_collision_of_two_free_atoms": 12.25}, "Si": {"in_the_trajectory": 0.88, "from_a_head-on_collision_of_two_free_atoms": 14.54}, "H": {"in_the_trajectory": 0.04, "from_a_head-on_collision_of_two_free_atoms": 1.44, "note": "This leaves out the H atoms at the slab's back, which were given a mass of 16 daltons."}}, "where_the_energy_is_at_the_end_eV": {"the_motion_of_all_that_left": 1.92, "the_motion_of_all_that_stayed": 4.47, "potential_energy": 4.32, "taken_up_by_friction": 4.72, "lost_by_the_total's_error": -0.43}, "some_steps": {"columns": ["fs", "the projectile's depth, Å", "its kinetic energy, eV", "its nearest atom, Å", "the slab's kinetic energy, eV", "the potential energy, eV"], "rows": [[1.3, -0.59, 15.03, "O 3.35", 0.0, -0.03], [8.8, 0.04, 14.97, "O 2.97", 0.0, 0.01], [16.3, 0.68, 14.65, "O 2.71", 0.01, 0.31], [23.8, 1.3, 13.16, "O 2.25", 0.08, 1.7], [32.8, 1.94, 7.7, "O 1.91", 1.9, 5.35], [46.3, 2.5, 2.92, "Si 2.03", 4.4, 7.62], [68.8, 2.78, 0.69, "O 2.28", 5.21, 9.03], [125.8, 1.71, 1.85, "O 2.85", 5.04, 7.51], [166.3, 0.52, 1.97, "H 2.28", 5.68, 6.15], [208.3, -0.7, 1.91, "H 2.56", 5.61, 5.47], [250.3, -1.94, 1.93, "H 3.36", 5.5, 4.55], [290.8, null, null, null, 4.47, 4.77]]}}, "the_hardest_collision": {"about": "The step with the greatest force on the projectile, before anything had left. Its potential energy counts from the slab at rest and the projectile far away, and is a single point in each method on r²SCAN's structures.", "fs": 32.8, "depth_Å": 1.94, "nearest_atom": "O", "distance_Å": 1.91, "r²SCAN_force_eV_per_Å": 14.4, "the_projectile's_kinetic_energy_eV": 7.7, "potential_energy_eV": {"r²SCAN": 5.35, "r²SCAN+rVV10": 5.17, "PBEsol": 4.97, "RPBE": 5.92, "HSE06": 5.44}, "the_methods'_spread": "0.95 eV, which is 6% of the impact's energy", "potential_energy_in_tests_eV": {"r²SCAN with more k-points": 5.35}}, "tests": [{"test": "The whole impact again in PBEsol, on the slab relaxed in that at the same lattice", "outcome": "The Ar is reflected, and keeps 1.70 eV (11.3% of its energy). Nothing else leaves within 327 fs. Once relaxed, atoms of the slab that have moved by over 1 Å: none. The furthest move is 0.79 Å. Bonds between its remaining atoms that are broken: none. New ones: 1 Si–O (2.13 Å). That is only a rearrangement, within 0.2 eV of the untouched slab's energy.", "the_projectile's_greatest_depth_Å": 2.73, "the_fastest_recoil_eV": 4.71}, {"test": "The whole impact again in RPBE, on the slab relaxed in that at the same lattice", "outcome": "The Ar is reflected, and keeps 1.93 eV (12.9% of its energy). Nothing else leaves within 312 fs. No bond is left broken or new.", "the_projectile's_greatest_depth_Å": 2.62, "the_fastest_recoil_eV": 4.39}], "starting_structure": {"about": "36 atoms at and beneath the first contact, relaxed in r²SCAN. All places are in Cartesian Å, with x and y from the aim, and z from the host's top. The line of flight crosses x = y = 0 at z = -0.97.", "cell": [[11.864, 12.041, 0.0], [-12.232, 12.041, 0.0], [0.0, 0.0, 24.0]], "r²SCAN_gap_on_these_k-points_eV": 5.86, "atoms": ["H -0.94 3.73 0.15", "O -0.47 4.57 0.00", "O -0.23 -4.98 -0.55", "O -3.79 1.13 -0.69", "O 2.13 -3.19 -1.00", "O 4.51 -1.54 -1.08", "Si 0.83 -4.12 -1.49", "O -2.17 -1.30 -1.60", "O -4.77 -0.93 -1.65", "Si -3.30 -0.11 -1.69", "Si 3.24 -2.29 -1.87", "O -0.17 -3.06 -2.20", "O -0.87 5.41 -2.58", "O 2.44 -1.08 -2.62", "O -2.46 0.89 -2.70", "Si -1.12 -1.89 -2.77", "O 3.92 -3.38 -2.87", "O 5.31 -0.68 -3.35", "O -0.09 -0.77 -3.37", "O 1.20 4.03 -3.39", "O 1.49 1.31 -3.60", "Si 1.44 -0.34 -3.69", "O -4.70 -2.33 -3.82", "O -2.03 -2.50 -3.97", "Si -2.17 1.57 -4.14", "O -0.82 2.46 -4.16", "O -4.54 0.25 -4.20", "Si 0.79 2.66 -4.22", "Si -3.44 -3.11 -4.48", "O -3.44 2.52 -4.55", "O 1.89 -0.82 -5.18", "O -2.15 0.34 -5.19", "O 1.25 2.89 -5.77", "Si 2.72 -0.59 -6.56", "Si -2.39 0.43 -6.78", "O -0.90 0.15 -7.25"]}, "notes_on_the_results": {"doubts": ["The total energy rose by up to 0.43 eV (3% of the impact's energy)."]}, "run_times": ["r²SCAN relaxation in VASP, 2 runs (190 atoms): 3,736 to 6,048 s each on 32 vCPUs (Intel Xeon).", "single points of a free atom or molecule in VASP, in several spin states (r²SCAN) (1 atoms): 32 s on 16 vCPUs (AMD EPYC).", "a leg of a r²SCAN trajectory in VASP, 4 runs (191 atoms): 6,379 to 7,386 s each on 32 vCPUs (AMD EPYC, Intel Xeon).", "single points in VASP (r²SCAN, r²SCAN+rVV10, PBEsol, RPBE), 2 runs (190 to 191 atoms): 674 to 751 s each on 32 vCPUs (AMD EPYC, Intel Xeon).", "single points of a free atom or molecule in VASP, in several spin states (r²SCAN, r²SCAN+rVV10, PBEsol, RPBE) (1 atoms): 54 s on 16 vCPUs (AMD EPYC).", "r²SCAN single point in VASP, with Bader's charges by critic2 (190 atoms): 335 s on 32 vCPUs (AMD EPYC).", "PBEsol relaxation in VASP (190 atoms): 4,004 s on 32 vCPUs (AMD EPYC).", "single points of a free atom or molecule in VASP, in several spin states (PBEsol) (1 atoms): 13 s on 16 vCPUs (AMD EPYC).", "a leg of a PBEsol trajectory in VASP, 2 runs (191 atoms): 6,718 to 7,260 s each on 32 vCPUs (AMD EPYC).", "PBEsol relaxation in VASP, after an impact (190 atoms): 1,578 s on 32 vCPUs (Intel Xeon).", "RPBE relaxation in VASP, 2 runs (190 atoms): 2,780 to 5,943 s each on 32 vCPUs (AMD EPYC).", "single points of a free atom or molecule in VASP, in several spin states (RPBE) (1 atoms): 24 s on 16 vCPUs (AMD EPYC).", "a leg of a RPBE trajectory in VASP, 2 runs (191 atoms): 3,083 to 7,291 s each on 32 vCPUs (AMD EPYC, Intel Xeon).", "single points in VASP (r²SCAN, HSE06), 2 runs (190 to 191 atoms): 2,367 to 2,706 s each on 32 vCPUs (AMD EPYC, Intel Xeon).", "single points of a free atom or molecule in VASP, in several spin states (r²SCAN, HSE06) (1 atoms): 52 s on 16 vCPUs (AMD EPYC).", "single point in VASP (r²SCAN), 2 runs (190 to 191 atoms): 725 to 1,146 s each on 32 vCPUs (AMD EPYC)."]}